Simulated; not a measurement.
{"series": "Ordered monolayers: R = 1H,1H,2H,2H-perfluorodecyl; bare Pt(111); 3.75 molecules per nm²", "what_changes": "the head", "about": "These values are gathered from the members' own records, and the series may have further members that aren't given here. A pair of members is compared in the methods that have both. The methods disagree on it if two put it in opposite orders, each by more than any stated margin, and it's otherwise too close to tell if one is within that margin. Signs are counted likewise. A percentage is null where the mean size is within the margin. Agreement between methods doesn't show that they're right.", "quantities": [{"quantity": "the energy of the equation, per molecule, in eV", "methods_and_checks": ["Plane-wave PAW DFT in VASP 6.6.1, at 0 K with no vibrations. rev-vdW-DF2 relaxed the structures, and r²SCAN+rVV10, optB88-vdW and BEEF-vdW are single points on those. These calculations missed our marks against measured monolayers, as their changes of work function are off by 69 to 87%, mostly too negative, and their energies are unchecked. A second, harder search of 55 random layers found a packing over 0.1 eV lower for 3 of them, by up to 0.3 eV (16%). It moved their changes of work function, which depend strongly on the packing, by about 0.14 eV (12%) on average, and by up to 1.6 eV."], "members": [{"member": "R–COOH → RCOO* + ½ H₂", "rev-vdW-DF2": -0.83, "r²SCAN+rVV10": -1.3, "optB88-vdW": -1.44, "BEEF-vdW": -0.64}, {"member": "R–C≡CH → RCC* + ½ H₂", "rev-vdW-DF2": -1.81, "r²SCAN+rVV10": -2.21, "optB88-vdW": -2.06, "BEEF-vdW": -1.49}, {"member": "R–NH₂ → RNH₂*", "rev-vdW-DF2": -1.73, "r²SCAN+rVV10": -2.13, "optB88-vdW": -2.24, "BEEF-vdW": -1.47}, {"member": "R–OH → RO* + ½ H₂", "rev-vdW-DF2": -0.16, "r²SCAN+rVV10": -0.5, "optB88-vdW": -0.71, "BEEF-vdW": -0.03}, {"member": "R–PO(OH)₂ → RPO₃* + H₂", "rev-vdW-DF2": -0.44, "r²SCAN+rVV10": -0.93, "optB88-vdW": -1.03, "BEEF-vdW": -0.04}, {"member": "R–PO(OH)₂ → RPO₃H* + ½ H₂", "rev-vdW-DF2": -1.37, "r²SCAN+rVV10": -1.85, "optB88-vdW": -2.04, "BEEF-vdW": -1.04}, {"member": "R–SH → RS* + ½ H₂", "rev-vdW-DF2": -2.14, "r²SCAN+rVV10": -2.46, "optB88-vdW": -2.5, "BEEF-vdW": -1.9}, {"member": "R–SO₃H → RSO₃* + ½ H₂", "note": "One of the face's Pt has moved by 1.1 Å under the layer, and the values include that change of the face.", "rev-vdW-DF2": -1.06, "r²SCAN+rVV10": -1.67, "optB88-vdW": -1.77, "BEEF-vdW": -0.8}], "agreement": {"margin": 0.1, "all methods": {"on_each_member's_sign": {"agree": 6, "disagree": 0, "too_close_to_tell": 2}, "on_each_pair's_order": {"agree": 25, "disagree": 0, "too_close_to_tell": 3}}, "r²SCAN+rVV10 against rev-vdW-DF2": {"on_each_member's_sign": {"agree": 8, "disagree": 0}, "on_each_pair's_order": {"agree": 27, "disagree": 0, "too_close_to_tell": 1}, "mean_difference": -0.439, "mean_absolute_difference_as_percent_of_the_mean_size": 36.8, "mean_absolute_difference_in_changes_between_members_as_percent_of_their_mean_size": 13.0}, "optB88-vdW against rev-vdW-DF2": {"on_each_member's_sign": {"agree": 8, "disagree": 0}, "on_each_pair's_order": {"agree": 26, "disagree": 0, "too_close_to_tell": 2}, "mean_difference": -0.531, "mean_absolute_difference_as_percent_of_the_mean_size": 44.5, "mean_absolute_difference_in_changes_between_members_as_percent_of_their_mean_size": 21.5}, "BEEF-vdW against rev-vdW-DF2": {"on_each_member's_sign": {"agree": 6, "disagree": 0, "too_close_to_tell": 2}, "on_each_pair's_order": {"agree": 26, "disagree": 0, "too_close_to_tell": 2}, "mean_difference": 0.266, "mean_absolute_difference_as_percent_of_the_mean_size": 22.3, "mean_absolute_difference_in_changes_between_members_as_percent_of_their_mean_size": 11.9}}}, {"quantity": "the change of work function, in eV", "methods_and_checks": ["Plane-wave PAW DFT in VASP 6.6.1, at 0 K with no vibrations. rev-vdW-DF2 relaxed the structures, and r²SCAN+rVV10, optB88-vdW and BEEF-vdW are single points on those. These calculations missed our marks against measured monolayers, as their changes of work function are off by 69 to 87%, mostly too negative, and their energies are unchecked. A second, harder search of 55 random layers found a packing over 0.1 eV lower for 3 of them, by up to 0.3 eV (16%). It moved their changes of work function, which depend strongly on the packing, by about 0.14 eV (12%) on average, and by up to 1.6 eV."], "members": [{"member": "R–COOH → RCOO* + ½ H₂", "rev-vdW-DF2": 0.13, "r²SCAN+rVV10": 0.15, "optB88-vdW": 0.18, "BEEF-vdW": 0.34}, {"member": "R–C≡CH → RCC* + ½ H₂", "rev-vdW-DF2": -0.5, "r²SCAN+rVV10": -0.52, "optB88-vdW": -0.45, "BEEF-vdW": -0.29}, {"member": "R–NH₂ → RNH₂*", "rev-vdW-DF2": -2.08, "r²SCAN+rVV10": -2.12, "optB88-vdW": -2.07, "BEEF-vdW": -1.97}, {"member": "R–OH → RO* + ½ H₂", "rev-vdW-DF2": 0.24, "r²SCAN+rVV10": 0.36, "optB88-vdW": 0.31, "BEEF-vdW": 0.47}, {"member": "R–PO(OH)₂ → RPO₃* + H₂", "rev-vdW-DF2": 0.59, "r²SCAN+rVV10": 0.71, "optB88-vdW": 0.66, "BEEF-vdW": 0.85}, {"member": "R–PO(OH)₂ → RPO₃H* + ½ H₂", "rev-vdW-DF2": 0.01, "r²SCAN+rVV10": 0.07, "optB88-vdW": 0.06, "BEEF-vdW": 0.21}, {"member": "R–SH → RS* + ½ H₂", "rev-vdW-DF2": -0.47, "r²SCAN+rVV10": -0.44, "optB88-vdW": -0.42, "BEEF-vdW": -0.29}, {"member": "R–SO₃H → RSO₃* + ½ H₂", "note": "One of the face's Pt has moved by 1.1 Å under the layer, and the values include that change of the face.", "rev-vdW-DF2": -0.59, "r²SCAN+rVV10": -0.54, "optB88-vdW": -0.54, "BEEF-vdW": -0.34}], "agreement": {"margin": 0.3, "all methods": {"on_each_member's_sign": {"agree": 3, "disagree": 0, "too_close_to_tell": 5}, "on_each_pair's_order": {"agree": 22, "disagree": 0, "too_close_to_tell": 6}}, "r²SCAN+rVV10 against rev-vdW-DF2": {"on_each_member's_sign": {"agree": 5, "disagree": 0, "too_close_to_tell": 3}, "on_each_pair's_order": {"agree": 22, "disagree": 0, "too_close_to_tell": 6}, "mean_difference": 0.0425, "mean_absolute_difference_as_percent_of_the_mean_size": 10.0, "mean_absolute_difference_in_changes_between_members_as_percent_of_their_mean_size": 7.8}, "optB88-vdW against rev-vdW-DF2": {"on_each_member's_sign": {"agree": 5, "disagree": 0, "too_close_to_tell": 3}, "on_each_pair's_order": {"agree": 22, "disagree": 0, "too_close_to_tell": 6}, "mean_difference": 0.05, "mean_absolute_difference_as_percent_of_the_mean_size": 8.7, "mean_absolute_difference_in_changes_between_members_as_percent_of_their_mean_size": 2.1}, "BEEF-vdW against rev-vdW-DF2": {"on_each_member's_sign": {"agree": 3, "disagree": 0, "too_close_to_tell": 5}, "on_each_pair's_order": {"agree": 22, "disagree": 0, "too_close_to_tell": 6}, "mean_difference": 0.206, "mean_absolute_difference_as_percent_of_the_mean_size": 35.8, "mean_absolute_difference_in_changes_between_members_as_percent_of_their_mean_size": 5.9}}}]}